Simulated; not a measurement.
{"formula": "RbPb2Cl5", "space_group": "P2_1/c", "property": "relaxed structure and ground state", "method": {"name": "r²SCAN", "program": "VASP 6.6.1", "in_general": "The crystal is relaxed with density functional theory in VASP, a plane-wave PAW code, using r²SCAN, a meta-GGA functional, with spin. DFT starts from a learned potential's guess (PET-MAD or PET-OMat) where that lies near the starting structure, and from the starting structure too where the guess goes far. A few collinear magnetic orders are tried wherever a moment survives, and the relaxation keeps the starting symmetry unless such an order lowers it. All this is at 0 K, for perfectly ordered crystals, without zero-point energy, spin–orbit coupling, a Hubbard U or long-range dispersion forces. VASP gives the energies, forces and stresses, and our own optimiser moves the atoms and the cell, with the stress corrected for the finite cutoff.", "caveats": ["Spin–orbit coupling, which is left out, may narrow this gap. In our tests on 186 insulators with lead, pooled over methods from PBE and r²SCAN to hybrids and G₀W₀, it took 0.3 eV off the gap in the median, and up to 1.4."]}, "values": {"volume_Å3_per_atom": 28.67, "density_g_per_cm3": 4.9, "formation_energy_eV_per_atom": -1.63, "cohesive_energy_eV_per_atom": 3.23, "band_gap_eV": 4.09, "least_direct_gap_eV": 4.22, "magnetic_order": "none"}, "structure": {"cell": {"a": 9.017, "b": 8.063, "c": 12.621, "beta": 90.17}, "sites": [["Rb", "4e", 0.0105, 0.0575, 0.3317], ["Pb", "4e", 0.248, 0.5636, 0.4948], ["Pb", "4e", 0.4907, -0.0024, 0.6746], ["Cl", "4e", 0.0398, 0.179, 0.0743], ["Cl", "4e", 0.2738, 0.149, 0.8112], ["Cl", "4e", 0.2722, 0.6863, 0.7188], ["Cl", "4e", 0.285, 0.5442, 0.9979], ["Cl", "4e", 0.4574, 0.1653, 0.099]], "relaxed_in": "r²SCAN", "starting_structure": "a guess, made by putting other elements into another crystal's structure, and relaxing or resizing it with learned potentials", "before_relaxation": {"space_group": "P2_1/c", "cell": {"a": 9.014, "b": 8.106, "c": 12.666, "beta": 90.12}, "sites": [["Rb", "4e", 0.0114, 0.0579, 0.3317], ["Pb", "4e", 0.2475, 0.5637, 0.4949], ["Pb", "4e", 0.4895, 0.0015, 0.6751], ["Cl", "4e", 0.0392, 0.1801, 0.0738], ["Cl", "4e", 0.2688, 0.1462, 0.8108], ["Cl", "4e", 0.2717, 0.6862, 0.7178], ["Cl", "4e", 0.2874, 0.5456, 0.9974], ["Cl", "4e", 0.4582, 0.1634, 0.1008]]}}, "notes_on_the_results": {"notes": ["Relaxed RbPb₂Cl₅: space group P2_1/c, 32 atoms in the primitive cell, 28.67 Å³ per atom, 4.90 g/cm³", "Neighbours: Rb has 9 Cl at 3.31 to 3.73 Å. Pb1 has 7 Cl at 2.89 to 3.18 Å. Pb2 has 7 Cl at 2.88 to 3.24 Å [1 more Cl at 3.53 Å]. Cl1 has 2 Pb at 2.89 Å (105° apart) and 3 Rb (1 at 3.31, 1 at 3.40 and 1 at 3.73 Å). Cl2 has 2 Pb at 2.88 and 2.89 Å (107° apart) and 2 Rb at 3.36 and 3.55 Å. Cl3 has 3 Pb (1 at 2.95, 1 at 3.00 and 1 at 3.24 Å) and 2 Rb at 3.34 and 3.39 Å. Cl4 has 3 Pb (1 at 2.92, 1 at 3.00 and 1 at 3.18 Å) and 2 Rb at 3.34 and 3.43 Å. Cl5 has 4 Pb at 2.90 to 3.18 Å.", "Formation energy: −1.630 eV per atom, from bcc Rb (space group Im-3m), fcc Pb (space group Fm-3m) and Cl₂ molecules.", "Magnetism: no moments survive from a start with parallel spins.", "Band gap (r²SCAN): 4.09 eV, indirect, from Γ to a point near k = (0.07, 0.4, 0.38). The least direct gap is 4.22 eV, at a point near k = (0.08, 0.25, 0.14). Spin–orbit coupling, which is left out, may narrow this gap. In our tests on 186 insulators with lead, pooled over methods from PBE and r²SCAN to hybrids and G₀W₀, it took 0.3 eV off the gap in the median, and up to 1.4. Here k is in the reciprocal axes of the conventional cell."]}, "run_times": {"this_calculation": ["The learned potential PET-MAD, first guess at the structure, which DFT may not use (32 atoms): 14 s on 4 vCPUs (AMD EPYC).", "VASP, r²SCAN single point (32 atoms, 8 k-points, spin-polarised, light settings): 55 min on 16 vCPUs (AMD EPYC).", "The learned potential PET-OMat, finite-difference Hessian to precondition DFT's relaxation, 2 runs (32 atoms): 15 to 18 s each on 4 vCPUs (AMD EPYC).", "VASP, r²SCAN relaxation (32 atoms, 8 k-points, 3 steps): 17 min on 16 vCPUs (AMD EPYC).", "VASP, r²SCAN relaxation (32 atoms, 24 k-points, 3 steps): 16 min on 32 vCPUs (AMD EPYC).", "VASP, r²SCAN single point with band energies (32 atoms, 12 k-points, bands at 181 k-points): 93 min on 16 vCPUs (Intel Xeon).", "Together these used 53 vCPU-hours."]}}